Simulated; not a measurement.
{"series": "Core-level shifts of the host's atoms around a guest on a site of C next to Si on a site of C in diamond", "what_changes": "the guest and the charge, and with them at times the shape or the kind of site", "about": "These values are gathered from the members' own records, and the series may have further members that aren't given here. A pair of members is compared in the methods that have both. The methods disagree on it if two put it in opposite orders, each by more than any stated margin, and it's otherwise too close to tell if one is within that margin. Signs are counted likewise. A percentage is null where the mean size is within the margin. Agreement between methods doesn't show that they're right.", "quantities": [{"quantity": "the C 1s shift of the defect's own C, or else of the one whose bonds it changes most, or if our count of bonds finds none, of the one within 5.5 Å that has the largest initial-state shift, against its own site in the perfect crystal (or, if it's on none, the mean of the sites), in eV", "methods_and_checks": ["Each is a ΔSCF shift in VASP, with a whole core hole, on r²SCAN's structure in a cell of 216 sites, and is positive for a higher binding energy. A small v is a vacancy. This method missed its lab check: r²SCAN's shifts of hosts' atoms were a mean 56% off those measured for the same bonds at surfaces, at interfaces and in films, mostly too large at charged defects and too small at neutral ones, and its shifts of guests were 89% off. That of Si–H in silicon had the wrong sign, and no metal's line was checked. With one k-point, atoms that should be alike beside a deep defect in silicon can differ in their places and shifts, and the most shifted of them is the one given. This host has shown the same error."], "members": [{"member": "Al_C–Si_C(+1)", "note": "The C is on or near a site of its own, 1.8 Å from the nearest part of the defect, and has 3 C at 1.52 to 1.54 Å and 1 Si at 1.79 Å. Another C's initial-state shift in r²SCAN is the other way, +2.11 eV against this one's -0.65.", "r²SCAN": -0.68, "HSE06": -0.68, "PBEsol": -0.62}, {"member": "B_C–Si_C(+1)", "note": "The C is on or near a site of its own, 1.5 Å from the nearest part of the defect, and has 1 B at 1.53 Å and 3 C at 1.53 to 1.61 Å. Another C's initial-state shift in r²SCAN is the other way, -0.25 eV against this one's +0.64. With the hole the lowest empty level lies only 0.18 eV in r²SCAN and 0.12 eV in PBEsol above the highest filled one, at this k-point. So some charge may have fallen towards that hole, or another final state may lie close by, and this shift is less sure.", "r²SCAN": 0.4, "HSE06": 0.48, "PBEsol": 0.39}, {"member": "Be_C–Si_C(0)", "note": "The C is on or near a site of its own, 1.8 Å from the nearest part of the defect, and has 3 C at 1.52 to 1.54 Å and 1 Si at 1.80 Å. Another C's initial-state shift in r²SCAN is the other way, +0.75 eV against this one's -1.36.", "r²SCAN": -1.37, "HSE06": -1.39, "PBEsol": -1.32}, {"member": "Mg_C–Si_C(0)", "note": "The C is on or near a site of its own, 1.8 Å from the nearest part of the defect, and has 3 C at 1.52 to 1.54 Å and 1 Si at 1.82 Å. Another C's initial-state shift in r²SCAN is the other way, +0.95 eV against this one's -1.55.", "r²SCAN": -1.57, "HSE06": -1.59, "PBEsol": -1.52}, {"member": "N_C–Si_C(+1)", "note": "The C is on or near a site of its own, 1.5 Å from the nearest part of the defect, and has 3 C at 1.52 to 1.55 Å and 1 N at 1.54 Å.", "r²SCAN": 2.24, "HSE06": 2.32, "PBEsol": 2.19}, {"member": "N_C–Si_C(-1)", "note": "The C is on or near a site of its own, 1.8 Å from the nearest part of the defect, and has 3 C at 1.52 to 1.53 Å and 1 Si at 1.81 Å.", "r²SCAN": -2.23, "HSE06": -2.27, "PBEsol": -2.18}], "agreement": {"margin": 0.1, "all methods": {"on_each_member's_sign": {"agree": 6, "disagree": 0}, "on_each_pair's_order": {"agree": 15, "disagree": 0}}, "HSE06 against r²SCAN": {"on_each_member's_sign": {"agree": 6, "disagree": 0}, "on_each_pair's_order": {"agree": 15, "disagree": 0}, "mean_difference": 0.0133, "mean_absolute_difference_as_percent_of_the_mean_size": 2.8, "mean_absolute_difference_in_changes_between_members_as_percent_of_their_mean_size": 3.2}, "PBEsol against r²SCAN": {"on_each_member's_sign": {"agree": 6, "disagree": 0}, "on_each_pair's_order": {"agree": 15, "disagree": 0}, "mean_difference": 0.025, "mean_absolute_difference_as_percent_of_the_mean_size": 3.2, "mean_absolute_difference_in_changes_between_members_as_percent_of_their_mean_size": 2.5}}}]}